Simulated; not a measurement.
{"material": "P6/mmm LaZn₅(11-21) on Pnma SrCaSi(100)", "family": "metals on semiconductors and insulators", "design": {"substrate": "SrCaSi", "film": "LaZn5", "fit": 1}, "method": "One abrupt interface between two stoichiometric slabs in vacuum, at 0 K, with the film strained to the substrate. Indices are on the axes of each space group's standard setting. Each crystal was relaxed beforehand in r²SCAN+rVV10 in VASP. The learned potential PET-MAD ranked its faces and endings, and with D3 chose the arrangement, and but for magnetic metals and some other magnets set the film's thinning and inner displacements and each slab's far face, which DFT holds as they are. r²SCAN+rVV10 in our DFT code (PAW, 480 eV, dipole correction) relaxed up to 6 Å on each side of the interface, and the same atoms of each slab alone, for up to three pairs of endings. The values are those of the pair with the highest work of separation less the cost of its two cuts, which is the potential's less what the bare slabs gain in DFT. Band edges are those of the unstrained bulk crystals in HSE06, plus any spin–orbit shift from r²SCAN in VASP, lined up by the atoms' potentials in each slab's middle, and followed to the interface along any field there.", "check_against_measurements": {"summary": "The barriers were compared with published measurements on 249 pairs, whatever face was measured and with a pair's two barriers related by its measured gap, and were 0.45 eV off for electrons and 0.53 for holes (root mean square), with the largest misses on wide gaps. Their differences between two substrates under one metal beat predicting none, though for electrons only narrowly without the gaps of over 5 eV, but those between two metals on one substrate didn't: they were 0.44 eV off against 0.38, though 70% of those measured at 0.2 eV or more had the right sign. The works were compared with those of 62 pairs, mostly from liquid drops on ceramics or glass and then raised by 28% (the median by which the solid metals' calculated surface energies exceed their liquids' measured surface tensions), and were 0.76 J/m² too high on average, most of all on nitrides, SiC and diamond, and their differences were worse than predicting none (1.04 against 0.54 J/m²). The dipole is unchecked. Where two metals' barriers were calculated to differ by 0.65 eV or more, the measured difference was typically a third of that, so a ranking of metals is the calculation's, and may not hold in real contacts. The 25 electron barriers that were calculated at 0.6 eV or less, with 1.5 eV or more for holes, were 0.5 eV too low on average. About a fifth of the library was added after this comparison: most of its magnets, ordered alloys and semimetals, every crystal of over 24 atoms, and those with Pr, Nd or a noble gas. Eleven electron barriers with those metals, seven of them Cr's, were then 0.77 eV off, or 0.43 without Cr on BN, which was 2.2 eV too low. Three more were stopped unfinished.", "properties": {"electron barrier": {"bar": "missed, with an error in a change of substrate of 0.63 eV, against a bar of 0.40 and 1.31 for predicting no change", "least_change_taken_as_resolved": "0.65 eV"}, "hole barrier": {"bar": "missed, with an error in a change of substrate of 0.80 eV, against a bar of 0.40 and 1.71 for predicting no change", "least_change_taken_as_resolved": "0.8 eV"}}, "failed": {"a barrier's change between two metals on one substrate": "an error of 0.44 eV, against a bar of 0.40 and 0.38 for predicting no change", "work of separation": "an error in a change of 1.04 J/m², against a bar of 0.45 and 0.54 for predicting no change"}}, "known_limit": "Against measurements of liquid metals on crystals with a gap, this method's works of separation did worse than predicting no change. They are those of ideal, clean faces, and can be many times the measured ones, above all on diamond, SiC and nitrides.", "warnings": ["Nothing tests how far the two crystals would react in time, or whether this interface could be grown. Other faces, endings or oxygen contents can give very different values."], "substrate": {"formula": "SrCaSi", "space_group": "Pnma", "lattice_lengths_A": [8.066, 4.911, 9.105], "face": "(100)", "cells_in_the_ending": 1, "outer_planes_before_relaxing": "Sr, Ca at 1.0 Å, Si₂ at 1.8 Å, Ca at 2.7 Å", "on_the_relaxed_bare_face": "each element's outermost atom lies at a depth of 0.0 Å for Sr, 0.6 Å for Ca and 1.3 Å for Si", "hse06_gap_eV": 0.84, "r2scan_rvv10_gap_without_spin_orbit_coupling_eV": 0.67, "spin_orbit_coupling_included": true, "bare_ionisation_energy_eV": 2.45, "bare_electron_affinity_eV": 1.61}, "film": {"formula": "LaZn5", "space_group": "P6/mmm", "lattice_lengths_A": [5.41, 5.41, 4.183], "face": "(11-21)", "cells_in_the_ending": 1, "outer_planes_before_relaxing": "Zn, LaZn₄ at 1.1 Å, Zn at 2.3 Å", "on_the_relaxed_bare_face": "each element's outermost atom lies at a depth of 0.0 Å for Zn and 0.7 Å for La", "note": "The lattice lengths are the unstrained crystal's, and the bare levels the strained film's.", "bare_work_function_eV": 3.9}, "fit": "2 cells of LaZn₅(11-21) on 2 of SrCaSi(100), with [1-100] along [001], in 89.4 Å² and 144 atoms; the film is strained by −1.4% and −2.8% in the plane and +1.9% along its normal", "values": {"electron_barrier_eV": 0.37, "hole_barrier_eV": 0.47, "work_of_separation_J_per_m2": 1.28, "shortest_distance_across_A": 2.57, "interface_dipole_eV": 1.92}, "standard_errors": {}, "definitions": {"electron_barrier_eV": "The substrate's conduction edge less the Fermi level.", "hole_barrier_eV": "The Fermi level less the substrate's valence edge.", "work_of_separation_J_per_m2": "The energy to part the interface into two relaxed slabs, with the film still strained.", "shortest_distance_across_A": "The shortest distance between an atom of the substrate and one of the film.", "interface_dipole_eV": "How far joining raises the film's levels against the substrate's, from where a common vacuum level puts them."}, "search": ["the learned potential PET-MAD, with D3's dispersion, relaxed 32 placings of 2 pairs of endings, and has a work of separation of 1.41 J/m² for this one", "SrCaSi ends, before relaxing and in one cell of its face, in Sr, Ca at 1.0 Å, Si₂ at 1.8 Å, Ca at 2.7 Å", "LaZn₅ ends, before relaxing and in one cell of its face, in Zn, LaZn₄ at 1.1 Å, Zn at 2.3 Å"], "other_endings": ["in the same DFT with LaZn₅ ending in LaZn₄, Zn at 1.1 Å, LaZn₄ at 2.3 Å, which ranks 0.17 J/m² behind: electron barrier 0.12 eV, hole barrier 0.72 eV, dipole +2.04 eV and work of separation 1.11 J/m², with a bare work function of 3.77 eV for LaZn₅ and Zn–Si nearest across (its joined cell's furthest atom, of Sr, moved 0.75 Å)"], "bonding": "shortest distance across 2.57 Å (Zn–Si, the film's atom first); contacts within 1.17 times their covalent radii and 0.7 Å of both atoms' shortest: Zn–Si 2.2 per nm² at 2.57–2.62 Å, Zn–Sr 5.6 per nm² at 2.92–3.22 Å, Zn–Ca 6.7 per nm² at 3.01–3.30 Å, La–Si 1.1 per nm² at 3.48 Å", "structure": {"cell_A": [[0.0, 9.105, 0.0], [-9.822, 0.0, 0.0], [0.0, 0.0, 50.4]], "symbols": "Sr Ca Si Si Ca Sr Sr Ca Si Si Ca Sr Sr Ca Si Si Ca Sr Sr Ca Si Si Ca Sr Sr Ca Si Si Ca Sr Sr Ca Si Si Ca Sr Sr Ca Si Si Ca Sr Sr Ca Si Si Ca Sr Sr Ca Si Si Ca Sr Sr Ca Si Si Ca Sr Sr Ca Si Si Ca Sr Sr Ca Si Si Ca Sr La Zn Zn Zn Zn Zn La Zn Zn Zn Zn Zn La Zn Zn Zn Zn Zn La Zn Zn Zn Zn Zn La Zn Zn Zn Zn Zn La Zn Zn Zn Zn Zn La Zn Zn Zn Zn Zn La Zn Zn Zn Zn Zn La Zn Zn Zn Zn Zn La Zn Zn Zn Zn Zn La Zn Zn Zn Zn Zn La Zn Zn Zn Zn Zn", "substrate_atoms": 72, "positions_from_the_learned_potential_A": [[-3.68, 7.4, 6.67], [-3.69, 3.65, 7.31], [-1.23, 5.57, 7.92], [-3.69, 0.95, 8.49], [-1.23, 8.55, 9.07], [-1.23, 2.92, 10.03], [-3.68, 6.2, 10.4], [-3.68, 0.66, 11.48], [-1.23, 8.14, 12.12], [-3.68, 3.59, 12.39], [-1.23, 5.23, 13.08], [-1.23, 1.63, 14.1], [-3.68, 7.47, 14.44], [-3.68, 3.88, 15.46], [-1.23, 5.52, 16.15], [-3.68, 0.97, 16.42], [-1.23, 8.43, 17.11], [-1.23, 2.92, 18.13], [-3.68, 6.19, 18.47], [-3.68, 0.67, 19.49], [-1.23, 8.14, 20.18], [-3.68, 3.59, 20.45], [-1.23, 5.23, 21.14], [-1.23, 1.63, 22.16], [-3.68, 7.47, 22.51], [-3.68, 3.88, 23.53], [-1.23, 5.52, 24.21], [-3.68, 0.97, 24.49], [-1.23, 8.44, 25.19], [-1.24, 2.97, 26.18], [-3.73, 6.15, 26.55], [-3.66, 0.54, 27.57], [-1.22, 8.25, 28.47], [-3.68, 3.59, 28.57], [-1.26, 5.47, 29.42], [-1.19, 2.08, 29.82], [-8.59, 7.4, 6.67], [-8.6, 3.65, 7.31], [-6.14, 5.57, 7.92], [-8.6, 0.95, 8.49], [-6.14, 8.55, 9.07], [-6.14, 2.92, 10.03], [-8.59, 6.2, 10.4], [-8.59, 0.66, 11.48], [-6.14, 8.14, 12.12], [-8.59, 3.59, 12.39], [-6.14, 5.23, 13.08], [-6.14, 1.63, 14.1], [-8.59, 7.47, 14.44], [-8.59, 3.88, 15.46], [-6.14, 5.52, 16.15], [-8.59, 0.97, 16.42], [-6.14, 8.43, 17.11], [-6.14, 2.92, 18.13], [-8.59, 6.19, 18.47], [-8.59, 0.67, 19.49], [-6.14, 8.14, 20.18], [-8.59, 3.59, 20.45], [-6.14, 5.23, 21.14], [-6.14, 1.63, 22.16], [-8.59, 7.47, 22.51], [-8.59, 3.88, 23.53], [-6.14, 5.52, 24.21], [-8.59, 0.97, 24.49], [-6.14, 8.44, 25.09], [-6.1, 2.93, 26.16], [-8.51, 6.15, 26.59], [-8.6, 0.58, 27.54], [-6.2, 8.11, 27.95], [-8.46, 3.57, 28.52], [-6.02, 5.56, 29.34], [-6.05, 1.57, 29.62], [-6.93, 8.13, 43.63], [-2.08, 0.44, 43.73], [-2.08, 6.71, 43.73], [-9.43, 5.79, 43.55], [-9.43, 1.36, 43.55], [-0.32, 8.13, 42.52], [-3.45, 8.13, 41.34], [-8.39, 0.48, 41.3], [-8.39, 6.67, 41.3], [-1.04, 1.33, 41.33], [-1.04, 5.82, 41.33], [-6.63, 8.13, 40.17], [-0.01, 8.13, 39.03], [-9.8, 5.08, 39.05], [-9.8, 2.08, 39.05], [-2.44, 5.85, 39.04], [-2.45, 1.3, 39.04], [-3.16, 8.13, 37.92], [-6.34, 8.13, 36.76], [-1.43, 0.51, 36.76], [-1.42, 6.64, 36.76], [-8.79, 5.85, 36.76], [-8.79, 1.3, 36.76], [-9.5, 8.12, 35.63], [-2.91, 8.1, 34.5], [-7.81, 0.46, 34.43], [-7.81, 6.7, 34.39], [-0.39, 1.3, 34.56], [-0.42, 5.89, 34.48], [-6.03, 8.15, 33.24], [-9.15, 8.11, 31.86], [-9.31, 5.15, 32.19], [-9.15, 1.97, 32.3], [-1.86, 6.03, 32.29], [-1.75, 1.0, 32.48], [-2.4, 8.18, 30.77], [-2.01, 3.58, 43.63], [-6.99, 4.99, 43.73], [-6.99, 2.15, 43.73], [-4.52, 1.24, 43.55], [-4.52, 5.91, 43.55], [-5.23, 3.58, 42.52], [-8.36, 3.58, 41.34], [-3.48, 5.04, 41.3], [-3.47, 2.12, 41.3], [-5.95, 5.89, 41.33], [-5.95, 1.27, 41.33], [-1.72, 3.58, 40.17], [-4.92, 3.58, 39.03], [-4.89, 0.52, 39.05], [-4.89, 6.63, 39.05], [-7.35, 1.3, 39.04], [-7.36, 5.85, 39.04], [-8.07, 3.58, 37.92], [-1.43, 3.58, 36.76], [-6.34, 5.07, 36.76], [-6.33, 2.08, 36.76], [-3.88, 1.3, 36.76], [-3.88, 5.85, 36.76], [-4.6, 3.59, 35.61], [-7.79, 3.62, 34.49], [-2.86, 5.04, 34.45], [-2.87, 2.1, 34.47], [-5.31, 5.84, 34.44], [-5.28, 1.28, 34.53], [-1.13, 3.54, 33.22], [-4.23, 3.65, 32.05], [-4.25, 0.47, 32.06], [-4.34, 6.8, 31.91], [-6.65, 1.52, 32.46], [-6.69, 5.7, 32.26], [-7.84, 3.66, 30.95]], "relaxed_positions_A": [[-3.68, 7.4, 6.67], [-3.69, 3.65, 7.31], [-1.23, 5.57, 7.92], [-3.69, 0.95, 8.49], [-1.23, 8.55, 9.07], [-1.23, 2.92, 10.03], [-3.68, 6.2, 10.4], [-3.68, 0.66, 11.48], [-1.23, 8.14, 12.12], [-3.68, 3.59, 12.39], [-1.23, 5.23, 13.08], [-1.23, 1.63, 14.1], [-3.68, 7.47, 14.44], [-3.68, 3.88, 15.46], [-1.23, 5.52, 16.15], [-3.68, 0.97, 16.42], [-1.23, 8.43, 17.11], [-1.23, 2.92, 18.13], [-3.68, 6.19, 18.47], [-3.68, 0.67, 19.49], [-1.23, 8.14, 20.18], [-3.68, 3.59, 20.45], [-1.23, 5.23, 21.14], [-1.23, 1.63, 22.16], [-3.68, 7.47, 22.51], [-3.68, 3.88, 23.53], [-1.23, 5.52, 24.21], [-3.68, 0.97, 24.49], [-1.24, 8.42, 25.19], [-1.25, 2.98, 26.19], [-3.73, 6.15, 26.61], [-3.64, 0.54, 27.61], [-1.19, 8.22, 28.51], [-3.68, 3.57, 28.58], [-1.23, 5.44, 29.46], [-1.15, 2.07, 29.84], [-8.59, 7.4, 6.67], [-8.6, 3.65, 7.31], [-6.14, 5.57, 7.92], [-8.6, 0.95, 8.49], [-6.14, 8.55, 9.07], [-6.14, 2.92, 10.03], [-8.59, 6.2, 10.4], [-8.59, 0.66, 11.48], [-6.14, 8.14, 12.12], [-8.59, 3.59, 12.39], [-6.14, 5.23, 13.08], [-6.14, 1.63, 14.1], [-8.59, 7.47, 14.44], [-8.59, 3.88, 15.46], [-6.14, 5.52, 16.15], [-8.59, 0.97, 16.42], [-6.14, 8.43, 17.11], [-6.14, 2.92, 18.13], [-8.59, 6.19, 18.47], [-8.59, 0.67, 19.49], [-6.14, 8.14, 20.18], [-8.59, 3.59, 20.45], [-6.14, 5.23, 21.14], [-6.14, 1.63, 22.16], [-8.59, 7.47, 22.51], [-8.59, 3.88, 23.53], [-6.14, 5.52, 24.21], [-8.59, 0.97, 24.49], [-6.13, 8.43, 25.07], [-6.09, 2.92, 26.17], [-8.51, 6.16, 26.62], [-8.6, 0.59, 27.52], [-6.18, 8.11, 27.93], [-8.45, 3.57, 28.53], [-6.05, 5.55, 29.36], [-6.05, 1.54, 29.64], [-6.92, 8.12, 43.71], [-2.07, 0.43, 43.81], [-2.07, 6.7, 43.8], [-9.42, 5.78, 43.63], [-9.42, 1.35, 43.62], [-0.31, 8.12, 42.6], [-3.44, 8.12, 41.42], [-8.38, 0.47, 41.38], [-8.38, 6.66, 41.37], [-1.03, 1.32, 41.41], [-1.03, 5.81, 41.41], [-6.63, 8.12, 40.25], [-0.01, 8.12, 39.1], [-9.8, 5.06, 39.13], [-9.79, 2.06, 39.13], [-2.44, 5.84, 39.12], [-2.44, 1.29, 39.11], [-3.15, 8.12, 37.99], [-6.33, 8.12, 36.84], [-1.42, 0.5, 36.84], [-1.42, 6.63, 36.84], [-8.78, 5.84, 36.84], [-8.78, 1.29, 36.84], [-9.48, 8.1, 35.72], [-2.95, 8.07, 34.57], [-7.85, 0.43, 34.44], [-7.84, 6.73, 34.39], [-0.4, 1.29, 34.64], [-0.43, 5.87, 34.55], [-6.03, 8.13, 33.3], [-9.08, 8.08, 31.68], [-9.34, 5.13, 32.24], [-9.17, 1.93, 32.39], [-1.86, 6.06, 32.34], [-1.75, 0.95, 32.51], [-2.39, 8.17, 30.84], [-2.01, 3.56, 43.71], [-6.98, 4.98, 43.81], [-6.98, 2.14, 43.8], [-4.51, 1.23, 43.63], [-4.51, 5.9, 43.62], [-5.22, 3.56, 42.6], [-8.35, 3.57, 41.42], [-3.47, 5.03, 41.38], [-3.47, 2.11, 41.37], [-5.94, 5.87, 41.41], [-5.94, 1.26, 41.41], [-1.72, 3.57, 40.25], [-4.92, 3.57, 39.1], [-4.88, 0.51, 39.13], [-4.88, 6.62, 39.13], [-7.35, 1.29, 39.12], [-7.35, 5.84, 39.11], [-8.06, 3.56, 37.99], [-1.42, 3.56, 36.84], [-6.33, 5.06, 36.84], [-6.33, 2.07, 36.84], [-3.87, 1.29, 36.84], [-3.87, 5.84, 36.84], [-4.58, 3.58, 35.67], [-7.81, 3.61, 34.59], [-2.87, 5.01, 34.47], [-2.89, 2.08, 34.47], [-5.34, 5.81, 34.51], [-5.3, 1.29, 34.58], [-1.16, 3.52, 33.21], [-4.21, 3.64, 32.02], [-4.29, 0.47, 32.11], [-4.39, 6.81, 31.92], [-6.67, 1.51, 32.49], [-6.71, 5.68, 32.31], [-7.83, 3.63, 31.02]], "largest_force_eV_per_A": 0.028}, "run_times": ["structure search with the learned potential PET-MAD and D3 (144 atoms): 230 s on 16 vCPUs (AMD EPYC).", "r²SCAN+rVV10 potentials and edges of a bulk crystal in our DFT code (12 atoms): 6 s on 16 vCPUs (AMD EPYC).", "HSE06 band edges of a bulk crystal in our DFT code (12 atoms): 9 s on 16 vCPUs (AMD EPYC).", "r²SCAN+rVV10 relaxation of a slab in our DFT code, 5 runs (72 to 144 atoms): 64 to 764 s each on 16 vCPUs (AMD EPYC, Intel Xeon).", "r²SCAN+rVV10 single point of a slab in our DFT code, 2 runs (144 atoms): 315 to 506 s each on 60 vCPUs (AMD EPYC, Intel Xeon).", "r²SCAN+rVV10 single point of a slab in our DFT code, 3 runs (72 atoms): 72 to 103 s each on 16 vCPUs (Intel Xeon)."]}